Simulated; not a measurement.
{"series": "Pairs of As on a site of Si with a defect between the sites in 4H-SiC, at the charge +2", "what_changes": "the partner", "about": "These values are gathered from the members' own records, and the series may have further members that aren't given here. A pair of members is compared in the methods that have both. The methods disagree on it if two put it in opposite orders, each by more than any stated margin, and it's otherwise too close to tell if one is within that margin. Signs are counted likewise. A percentage is null where the mean size is within the margin. Agreement between methods doesn't show that they're right.", "quantities": [{"quantity": "the relaxation volume with the Fermi level tied to the conduction band's edge, in Å³", "methods_and_checks": ["Plane-wave PAW DFT, from supercells' stresses, with each method on its own lattice. Against measurements, and as a share of their mean size, HSE06 missed the volumes of 12 dopants in Si, Ge, GaAs and diamond by 20% on average, the pressure shifts of 16 levels in Si, Ge, GaAs and InP by 19%, and the traceless dipoles of 6 defects in Si and diamond by 26%, with every clear sign right. Most of those levels' shifts are largely the band's own. No other host was checked, and so no oxide or nitride."], "members": [{"member": "an interstitial F", "note": "In the search this pair lay above its separated parts at every Fermi level, so it isn't bound, and would last only while they can't move.", "HSE06": 12.7, "DD-r²SCAN": 12.9, "r²SCAN": 13.2}, {"member": "an interstitial H", "note": "In the search this pair lay above its separated parts at every Fermi level, so it isn't bound, and would last only while they can't move.", "HSE06": 4.8, "DD-r²SCAN": 5.1, "r²SCAN": 5.3}, {"member": "an interstitial N", "note": "In the search this pair lay above its separated parts at every Fermi level, so it isn't bound, and would last only while they can't move.", "HSE06": 13.4, "DD-r²SCAN": 13.6, "r²SCAN": 13.9}], "agreement": {"margin": 0.7, "all methods": {"on_each_member's_sign": {"agree": 3, "disagree": 0}, "on_each_pair's_order": {"agree": 2, "disagree": 0, "too_close_to_tell": 1}}, "DD-r²SCAN against HSE06": {"on_each_member's_sign": {"agree": 3, "disagree": 0}, "on_each_pair's_order": {"agree": 2, "disagree": 0, "too_close_to_tell": 1}, "mean_difference": 0.233, "mean_absolute_difference_as_percent_of_the_mean_size": 2.3, "mean_absolute_difference_in_changes_between_members_as_percent_of_their_mean_size": 1.2}, "r²SCAN against HSE06": {"on_each_member's_sign": {"agree": 3, "disagree": 0}, "on_each_pair's_order": {"agree": 2, "disagree": 0, "too_close_to_tell": 1}, "mean_difference": 0.5, "mean_absolute_difference_as_percent_of_the_mean_size": 4.9, "mean_absolute_difference_in_changes_between_members_as_percent_of_their_mean_size": 0.0}}}]}